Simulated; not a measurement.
{"material": "F-43m CdSe(110) on I-42d CuAlS₂(110)", "family": "junctions of semiconductors and insulators", "design": {"substrate": "CuAlS2", "film": "CdSe F-43m", "fit": 1}, "method": "One abrupt interface between two stoichiometric slabs in vacuum, at 0 K, with the film strained to the substrate. Indices are on the axes of each space group's standard setting. Each crystal was relaxed beforehand in r²SCAN+rVV10 in VASP. The learned potential PET-MAD ranked its faces and endings, and with D3 chose the arrangement, and but for magnetic metals and some other magnets set the film's thinning and inner displacements and each slab's far face, which DFT holds as they are. r²SCAN+rVV10 in our DFT code (PAW, 480 eV, dipole correction) relaxed up to 6 Å on each side of the interface, and the same atoms of each slab alone, for up to three pairs of endings. The values are those of the pair with the highest work of separation less the cost of its two cuts, which is the potential's less what the bare slabs gain in DFT. Band edges are those of the unstrained bulk crystals in HSE06, plus any spin–orbit shift from r²SCAN in VASP, lined up by the atoms' potentials in each slab's middle, and followed to the interface along any field there.", "check_against_measurements": {"summary": "The valence offsets were compared with published measurements on 103 pairs, whatever face was measured, and the conduction offsets on 40, many of them derived from measured gaps. They were 0.91 and 0.93 eV off (root mean square). Half of the valence offsets were within 0.38 eV, but 19 missed by over 1 eV, and the worst by 3.9 eV. Sorted afterwards, those with a face that is said to be made neutral by a partly filled plane, or with a warning of a field, did no better than predicting no change, and those with a gap of over 6 eV were about 1.2 eV off. The work and the dipole are unchecked. About a fifth of the library was added after this comparison: most of its magnets, ordered alloys and semimetals, every crystal of over 24 atoms, and those with Pr, Nd or a noble gas.", "properties": {"valence offset": {"bar": "missed, with a mean error in a change of 0.92 eV, against a bar of 0.35 and 1.76 for predicting no change", "least_change_taken_as_resolved": "0.95 eV"}, "conduction offset": {"bar": "missed, with a mean error in a change of 0.70 eV, against a bar of 0.35 and 1.42 for predicting no change", "least_change_taken_as_resolved": "0.95 eV"}}}, "known_limit": "Our DFT code often warns that a k-mesh, which is shifted off Γ, lacks the crystal's symmetry. For 107 bulk crystals with that warning, the HSE06 gaps were within 0.1 eV of VASP's. Its effect on the slabs is untested.", "warnings": ["Nothing tests how far the two crystals would react in time, or whether this interface could be grown. Other faces, endings or oxygen contents can give very different values."], "substrate": {"formula": "CuAlS2", "space_group": "I-42d", "lattice_lengths_A": [5.277, 5.277, 10.446], "face": "(110)", "cells_in_the_ending": 1, "outer_planes_before_relaxing": "CuAlS₂, CuAlS₂ at 1.9 Å", "on_the_relaxed_bare_face": "each element's outermost atom lies at a depth of 0.0 Å for S, 0.9 Å for Cu and 0.9 Å for Al", "hse06_gap_eV": 3.14, "r2scan_rvv10_gap_without_spin_orbit_coupling_eV": 2.24, "spin_orbit_coupling_included": true, "bare_ionisation_energy_eV": 6.41, "bare_electron_affinity_eV": 3.27}, "film": {"formula": "CdSe", "space_group": "F-43m", "lattice_lengths_A": [6.111, 6.111, 6.111], "face": "(110)", "cells_in_the_ending": 1, "outer_planes_before_relaxing": "CdSe, CdSe at 2.2 Å", "on_the_relaxed_bare_face": "each element's outermost atom lies at a depth of 0.0 Å for Se and 0.7 Å for Cd", "note": "The lattice lengths are the unstrained crystal's, and the bare levels the strained film's.", "hse06_gap_eV": 1.39, "r2scan_rvv10_gap_without_spin_orbit_coupling_eV": 1.01, "spin_orbit_coupling_included": true, "bare_ionisation_energy_eV": 6.17, "bare_electron_affinity_eV": 4.78}, "fit": "3 cells of CdSe(110) on 2 of CuAlS₂(110), with [1-1-2] along [1-10], in 78.0 Å² and 146 atoms; the film is strained by −0.3% and −1.3% in the plane and +0.8% along its normal", "values": {"valence_offset_eV": -0.26, "conduction_offset_eV": -2.0, "work_of_separation_J_per_m2": 0.5, "shortest_distance_across_A": 2.5, "interface_dipole_eV": -0.5, "alignment": "staggered (type II), with the lower conduction edge in CdSe and the higher valence edge in CuAlS₂"}, "standard_errors": {}, "definitions": {"valence_offset_eV": "The film's valence edge less the substrate's.", "conduction_offset_eV": "The film's conduction edge less the substrate's.", "work_of_separation_J_per_m2": "The energy to part the interface into two relaxed slabs, with the film still strained.", "shortest_distance_across_A": "The shortest distance between an atom of the substrate and one of the film.", "interface_dipole_eV": "How far joining raises the film's levels against the substrate's, from where a common vacuum level puts them."}, "search": ["the learned potential PET-MAD, with D3's dispersion, relaxed 32 placings, and has a work of separation of 0.52 J/m² for this one", "CuAlS₂ ends, before relaxing and in one cell of its face, in CuAlS₂, CuAlS₂ at 1.9 Å", "CdSe ends, before relaxing and in one cell of its face, in CdSe, CdSe at 2.2 Å"], "other_endings": [], "bonding": "shortest distance across 2.50 Å (Se–Al, the film's atom first); contacts within 1.17 times their covalent radii and 0.7 Å of both atoms' shortest: Se–Al 2.6 per nm² at 2.50 Å, Cd–S 2.6 per nm² at 2.56–2.72 Å, Cd–Cu 1.3 per nm² at 2.77 Å", "structure": {"cell_A": [[4.338, 6.073, 0.0], [-8.5, 6.073, 0.0], [0.0, 0.0, 56.0]], "symbols": "S Cu Al S S Cu Al S S Cu Al S S Cu Al S S Cu Al S S Cu Al S S Cu Al S S Cu Al S S Cu Al S S Cu Al S S Cu Al S S Cu Al S S Cu Al S S Cu Al S S Cu Al S S Cu Al S S Cu Al S S Cu Al S S Cu Al S S Cu Al S Cd Se Cd Se Cd Se Cd Se Cd Se Cd Se Cd Se Cd Se Cd Se Cd Se Cd Se Cd Se Cd Se Cd Se Cd Se Cd Se Cd Se Cd Se Cd Se Cd Se Cd Se Cd Se Cd Se Cd Se Cd Se Cd Se Cd Se Cd Se Cd Se Cd Se Cd Se Cd Se Cd Se", "substrate_atoms": 80, "positions_from_the_learned_potential_A": [[-1.0, 5.33, 7.28], [-5.64, 6.25, 8.19], [-3.41, 9.49, 8.2], [-5.28, 8.42, 7.65], [0.04, 2.18, 9.46], [-1.89, 5.83, 9.3], [2.13, 3.02, 9.48], [2.25, 5.28, 9.55], [-5.29, 8.34, 11.35], [-3.12, 9.09, 11.31], [-5.27, 6.08, 11.35], [-0.98, 5.32, 11.38], [2.21, 5.33, 13.2], [2.17, 3.04, 13.22], [-2.08, 6.07, 13.22], [0.01, 2.26, 13.25], [-1.03, 5.29, 15.06], [-5.29, 6.07, 15.09], [-3.12, 9.11, 15.09], [-5.25, 8.37, 15.11], [0.04, 2.3, 16.93], [-2.08, 6.07, 16.95], [2.17, 3.04, 16.95], [2.18, 5.29, 16.98], [-5.28, 8.33, 18.79], [-3.12, 9.11, 18.82], [-5.29, 6.07, 18.82], [-1.0, 5.33, 18.84], [2.23, 5.31, 20.68], [-6.23, 9.07, 20.8], [-2.09, 6.11, 20.67], [0.09, 2.24, 20.61], [-0.91, 5.29, 22.42], [-5.16, 6.08, 22.69], [-3.13, 9.11, 22.59], [-5.28, 8.38, 22.79], [-0.21, 2.29, 24.18], [3.83, 6.11, 23.81], [1.89, 2.98, 24.59], [2.04, 5.2, 24.75], [-7.42, 5.33, 7.28], [0.78, 6.25, 8.19], [-1.33, 3.42, 8.2], [-3.2, 2.35, 7.65], [-2.04, 8.26, 9.46], [-3.97, 11.91, 9.3], [0.05, 9.09, 9.48], [-4.16, 5.28, 9.55], [1.13, 8.34, 11.35], [-1.04, 3.02, 11.31], [1.15, 6.08, 11.35], [-7.4, 5.32, 11.38], [-4.21, 5.33, 13.2], [0.09, 9.11, 13.22], [4.34, 6.07, 13.22], [-2.07, 8.33, 13.25], [-3.11, 11.37, 15.06], [1.13, 6.07, 15.09], [-1.04, 3.04, 15.09], [-3.17, 2.3, 15.11], [-2.04, 8.37, 16.93], [4.34, 6.07, 16.95], [0.09, 9.11, 16.95], [-4.24, 5.29, 16.98], [1.14, 8.33, 18.79], [-1.04, 3.04, 18.82], [1.13, 6.07, 18.82], [-7.42, 5.33, 18.84], [-4.23, 5.34, 20.69], [0.03, 9.11, 20.66], [-8.48, 6.06, 20.69], [-2.13, 8.36, 20.68], [-7.38, 5.3, 22.52], [1.34, 6.03, 22.72], [-1.1, 3.05, 22.33], [1.15, 8.35, 22.51], [-1.87, 8.31, 24.22], [-2.36, 6.17, 23.86], [-4.14, 3.06, 24.43], [-4.22, 5.28, 24.63], [-5.08, 7.11, 47.98], [-2.95, 8.33, 48.72], [-2.93, 9.67, 46.47], [3.44, 5.15, 46.29], [-5.09, 6.67, 44.12], [-2.95, 8.22, 44.22], [-2.93, 9.66, 42.0], [3.44, 5.13, 42.0], [-5.1, 6.62, 39.83], [-2.95, 8.17, 39.83], [-2.93, 9.66, 37.65], [3.44, 5.13, 37.65], [-5.1, 6.62, 35.47], [-2.95, 8.17, 35.47], [-2.93, 9.66, 33.29], [3.44, 5.13, 33.29], [-5.11, 6.64, 31.15], [-2.92, 8.08, 31.22], [-3.15, 9.72, 29.22], [3.38, 5.38, 28.87], [-4.79, 6.33, 26.93], [-3.24, 8.39, 27.05], [-0.81, 7.11, 47.98], [-3.0, 2.26, 48.72], [-2.99, 3.6, 46.47], [-5.12, 5.15, 46.29], [-0.81, 6.67, 44.12], [1.33, 8.22, 44.22], [-2.99, 3.59, 42.0], [-5.12, 5.13, 42.0], [-0.82, 6.62, 39.83], [1.33, 8.17, 39.83], [-2.99, 3.59, 37.65], [-5.12, 5.13, 37.65], [-0.82, 6.62, 35.47], [1.33, 8.17, 35.47], [-2.99, 3.59, 33.29], [-5.12, 5.13, 33.29], [-0.77, 6.53, 31.08], [1.3, 8.17, 31.08], [-2.99, 3.6, 28.9], [-5.19, 4.99, 29.09], [-1.07, 7.11, 27.33], [1.16, 8.28, 26.55], [-0.86, 1.03, 47.98], [1.27, 2.26, 48.72], [1.29, 3.6, 46.47], [-0.84, 5.15, 46.29], [3.47, 6.67, 44.12], [1.27, 2.14, 44.22], [1.29, 3.59, 42.0], [-0.84, 5.13, 42.0], [3.46, 6.62, 39.83], [1.27, 2.09, 39.83], [1.29, 3.59, 37.65], [-0.84, 5.13, 37.65], [3.46, 6.62, 35.47], [1.27, 2.09, 35.47], [1.29, 3.59, 33.29], [-0.84, 5.13, 33.29], [-0.86, 0.63, 31.17], [1.29, 2.17, 31.05], [1.48, 3.58, 28.79], [-0.78, 5.04, 28.86], [3.42, 6.72, 26.56], [-6.93, 7.92, 26.76]], "relaxed_positions_A": [[-1.0, 5.33, 7.28], [-5.64, 6.25, 8.19], [-3.41, 9.49, 8.2], [-5.28, 8.42, 7.65], [0.04, 2.18, 9.46], [-1.89, 5.83, 9.3], [2.13, 3.02, 9.48], [2.25, 5.28, 9.55], [-5.29, 8.34, 11.35], [-3.12, 9.09, 11.31], [-5.27, 6.08, 11.35], [-0.98, 5.32, 11.38], [2.21, 5.33, 13.2], [2.17, 3.04, 13.22], [-2.08, 6.07, 13.22], [0.01, 2.26, 13.25], [-1.03, 5.29, 15.06], [-5.29, 6.07, 15.09], [-3.12, 9.11, 15.09], [-5.25, 8.37, 15.11], [0.04, 2.3, 16.93], [-2.08, 6.07, 16.95], [2.17, 3.04, 16.95], [2.18, 5.29, 16.98], [-5.28, 8.33, 18.79], [-3.12, 9.11, 18.82], [-5.29, 6.07, 18.82], [-1.0, 5.33, 18.84], [2.23, 5.32, 20.69], [-6.24, 9.08, 20.8], [-2.08, 6.11, 20.66], [0.09, 2.24, 20.62], [-0.92, 5.31, 22.42], [-5.18, 6.07, 22.68], [-3.13, 9.1, 22.6], [-5.28, 8.37, 22.8], [-0.22, 2.31, 24.19], [3.79, 6.12, 23.84], [1.9, 2.98, 24.58], [2.01, 5.21, 24.78], [-7.42, 5.33, 7.28], [0.78, 6.25, 8.19], [-1.33, 3.42, 8.2], [-3.2, 2.35, 7.65], [-2.04, 8.26, 9.46], [-3.97, 11.91, 9.3], [0.05, 9.09, 9.48], [-4.16, 5.28, 9.55], [1.13, 8.34, 11.35], [-1.04, 3.02, 11.31], [1.15, 6.08, 11.35], [-7.4, 5.32, 11.38], [-4.21, 5.33, 13.2], [0.09, 9.11, 13.22], [4.34, 6.07, 13.22], [-2.07, 8.33, 13.25], [-3.11, 11.37, 15.06], [1.13, 6.07, 15.09], [-1.04, 3.04, 15.09], [-3.17, 2.3, 15.11], [-2.04, 8.37, 16.93], [4.34, 6.07, 16.95], [0.09, 9.11, 16.95], [-4.24, 5.29, 16.98], [1.14, 8.33, 18.79], [-1.04, 3.04, 18.82], [1.13, 6.07, 18.82], [-7.42, 5.33, 18.84], [-4.22, 5.35, 20.7], [0.03, 9.12, 20.66], [-8.48, 6.06, 20.69], [-2.13, 8.36, 20.7], [-7.4, 5.3, 22.55], [1.32, 6.04, 22.72], [-1.1, 3.07, 22.32], [1.15, 8.35, 22.52], [-1.87, 8.32, 24.26], [-2.36, 6.15, 23.89], [-4.13, 3.07, 24.42], [-4.23, 5.29, 24.63], [-5.07, 7.12, 47.98], [-2.93, 8.34, 48.72], [-2.91, 9.68, 46.48], [3.45, 5.16, 46.29], [-5.08, 6.68, 44.13], [-2.93, 8.23, 44.22], [-2.91, 9.67, 42.01], [3.45, 5.14, 42.01], [-5.08, 6.63, 39.83], [-2.94, 8.18, 39.83], [-2.91, 9.67, 37.65], [3.45, 5.14, 37.65], [-5.08, 6.63, 35.48], [-2.94, 8.18, 35.48], [-2.91, 9.67, 33.3], [3.45, 5.14, 33.3], [-5.11, 6.65, 31.14], [-2.91, 8.08, 31.25], [-3.15, 9.72, 29.23], [3.39, 5.38, 28.87], [-4.82, 6.28, 26.92], [-3.26, 8.35, 27.09], [-0.79, 7.12, 47.98], [-2.99, 2.27, 48.72], [-2.97, 3.61, 46.48], [-5.11, 5.16, 46.29], [-0.8, 6.68, 44.13], [1.34, 8.23, 44.22], [-2.97, 3.6, 42.01], [-5.11, 5.14, 42.01], [-0.8, 6.63, 39.83], [1.34, 8.18, 39.83], [-2.97, 3.6, 37.65], [-5.11, 5.14, 37.65], [-0.8, 6.63, 35.48], [1.34, 8.18, 35.48], [-2.97, 3.6, 33.3], [-5.11, 5.14, 33.3], [-0.76, 6.53, 31.06], [1.31, 8.18, 31.1], [-2.99, 3.59, 28.89], [-5.19, 4.97, 29.12], [-1.06, 7.1, 27.28], [1.17, 8.29, 26.56], [-0.85, 1.04, 47.98], [1.29, 2.27, 48.72], [1.31, 3.61, 46.48], [-0.83, 5.16, 46.29], [3.48, 6.68, 44.13], [1.29, 2.15, 44.22], [1.31, 3.6, 42.01], [-0.83, 5.14, 42.01], [3.48, 6.63, 39.83], [1.28, 2.1, 39.83], [1.31, 3.6, 37.65], [-0.83, 5.14, 37.65], [3.48, 6.63, 35.48], [1.28, 2.1, 35.48], [1.31, 3.6, 33.3], [-0.83, 5.14, 33.3], [-0.85, 0.63, 31.16], [1.3, 2.18, 31.06], [1.48, 3.58, 28.79], [-0.78, 5.04, 28.86], [3.43, 6.72, 26.52], [-6.93, 7.92, 26.78]], "largest_force_eV_per_A": 0.053}, "run_times": ["structure search with the learned potential PET-MAD and D3 (146 atoms): 282 s on 16 vCPUs (AMD EPYC).", "r²SCAN+rVV10 potentials and edges of a bulk crystal in our DFT code, 2 runs (2 to 8 atoms): 6 s each on 16 vCPUs (AMD EPYC, Intel Xeon).", "HSE06 band edges of a bulk crystal in our DFT code, 2 runs (2 to 8 atoms): 11 to 15 s each on 16 vCPUs (AMD EPYC, Intel Xeon).", "r²SCAN+rVV10 relaxation of a slab in our DFT code, 3 runs (66 to 146 atoms): 33 to 233 s each on 16 vCPUs (AMD EPYC, Intel Xeon).", "r²SCAN+rVV10 single point of a slab in our DFT code, 3 runs (66 to 146 atoms): 31 to 173 s each on 16 vCPUs (AMD EPYC)."]}